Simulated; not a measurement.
{"formula": "Cu(AsF6)2", "space_group": "P-1", "property": "effective masses", "method": {"name": "r²SCAN+rVV10 without spin–orbit coupling or phonons, as the bare bands' conductivity masses, averaged over each edge's carriers at 300 K", "program": "The DFT code and BoltzTraP2 26.3.1", "known_error": "We have no test on magnets or on bands as narrow as its electrons' and holes', whose masses depend strongly on the functional, and whose real carriers often hop as small polarons."}, "notes": ["A carrier's mass is the harmonic mean over directions.", "The distance to the next band is the least at one k-point, among the states within 0.1 eV of the edge.", "The moments are held in their order, which a real crystal may have lost at 300 K. Another order, even of nearly the same energy, can halve or double a heavy mass.", "Values are capped at 50 mₑ. A heavier mass is only rough, and the interpolation's noise can make it far too light.", "The remaining notes are on the crystal's structure and ground state.", "Without a U, the gap in r²SCAN+rVV10 of a compound with moments on an open d shell can be several times too narrow.", "r²SCAN+rVV10 can choose the wrong magnetic order, or give one to a crystal that really has none."], "caution": "Some of these results are doubtful; see the notes after them.", "values": {"electron_mass_mₑ": "over 50", "electron_masses_by_direction_mₑ": {"at 13° from b": "over 50", "at 16° from a": "over 50", "at 11° from the normal to the ab plane": "over 50"}, "electron_mass_within_layers_mₑ": "over 50", "electron_density_of_states_mass_mₑ": 28, "effective_density_of_conduction_states_at_300_K_per_cm3": 3.7e+21, "distance_to_the_next_conduction_band_of_its_spin_eV": 2.69, "hole_mass_mₑ": 33, "hole_masses_by_direction_mₑ": {"at 2° from [1−10]": 12, "at 10° from the normal to the ab plane": "over 50", "at 10° from [110]": "over 50"}, "hole_mass_within_layers_mₑ": 23, "hole_density_of_states_mass_mₑ": 17, "effective_density_of_valence_states_at_300_K_per_cm3": 1.8e+21, "distance_to_the_next_valence_band_of_its_spin_eV": 0.78}, "structure": {"cell": {"a": 4.837, "b": 5.073, "c": 8.265, "alpha": 75.58, "beta": 88.39, "gamma": 64.06}, "sites": [["Cu", "1a", 0, 0, 0], ["As", "2i", 0.2326, 0.5075, 0.7368], ["F", "2i", 0.1552, 0.2781, 0.2749], ["F", "2i", 0.1993, 0.2597, 0.936], ["F", "2i", 0.2078, 0.2653, 0.6361], ["F", "2i", 0.2708, 0.7271, 0.8732], ["F", "2i", 0.2893, 0.7388, 0.5685], ["F", "2i", 0.3711, 0.7151, 0.2111]], "relaxed_in": "r²SCAN+rVV10", "starting_structure": "a guess, made by putting other elements into another crystal's structure, and relaxing or resizing it with learned potentials"}, "ground_state": {"method": "r²SCAN+rVV10", "program": "dft", "energy_above_hull_meV_per_atom": 0, "magnetic_order": "antiferromagnetic"}, "notes_on_the_results": {"notes": ["Electrons: 130 mₑ at 13° from b, 470 at 16° from a and 2000 at 11° from the normal to the ab plane, with a harmonic mean of 280. Within the layers the mass runs from 130 mₑ at 12° from b to 480 at 13° from the normal to the bc plane, with a harmonic mean of 200. Their density-of-states mass, with all bands and valleys, is 28.0 mₑ. At the edge's own wavevector, the next band of its spin lies 3.28 eV higher. Among the states within 0.1 eV of the edge, that vertical distance falls to about 2.69 eV.", "Holes: 11.6 mₑ at 2° from [1−10], 260 at 10° from the normal to the ab plane and 3100 at 10° from [110], with a harmonic mean of 33.1. Within the layers the mass runs from 11.6 mₑ along [1−10] to 2300 at 3° from [110], with a harmonic mean of 23.1, or 18.8 with the heavier counted as 50. Their density-of-states mass, with all bands and valleys, is 17.1 mₑ. At the edge's own wavevector, the next band of its spin lies 0.82 eV lower. Among the states within 0.1 eV of the edge, that vertical distance falls to about 0.78 eV.", "The gap of these bands, 1.36 eV, is well under HSE06's, 4.86, but HSE06 can overstate the gaps of such compounds, so either may be the nearer.", "The magnetic cell is twice as large as the crystal's primitive cell. That folds the bands, so the next band can be the same one, brought from another wavevector."]}, "run_times": {"this_property": ["r²SCAN+rVV10 single point with band energies, 4 runs (30 atoms, 112 k-points, spin-polarised): from 36 s (bands at 60 k-points) to 1.7 min (bands at 320 k-points) on 16 vCPUs (AMD EPYC), summing to 4.7 min.", "BoltzTraP2, band interpolation and Boltzmann transport (30 atoms, 4 bands, 102 irreducible k-points): 3 s on 4 vCPUs (AMD EPYC).", "Together these used 75 vCPU-minutes."]}}